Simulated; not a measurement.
{"formula": "La4N2Se3", "space_group": "Pnma", "property": "effective masses", "method": {"name": "r²SCAN+rVV10 without spin–orbit coupling or phonons, as the bare bands' conductivity masses, averaged over each edge's carriers at 300 K", "program": "The DFT code and BoltzTraP2 26.3.1", "known_error": "In our tests against HSE06 with spin–orbit coupling, r²SCAN's mean masses were 8% off for the electrons of 12 semiconductors and 13% off for the holes of nine, which were mostly too light."}, "notes": ["A carrier's mass is the harmonic mean over directions.", "The distance to the next band is the least at one k-point, among the states within 0.1 eV of the edge.", "Coordinates of k are in the reciprocal axes of the conventional cell.", "The remaining notes are on the crystal's structure and ground state.", "The gap in r²SCAN+rVV10 is typically 20 to 30% too narrow, by our tests."], "values": {"electron_mass_mₑ": 1.1, "electron_masses_by_direction_mₑ": {"along c": 1.0, "along a": 1.1, "along b": 1.1}, "electron_density_of_states_mass_mₑ": 1.6, "effective_density_of_conduction_states_at_300_K_per_cm3": 4.9e+19, "conduction_bottom_at": "near k = (0.33, 0, 0)", "distance_to_the_next_conduction_band_eV": 0.0, "hole_mass_mₑ": 0.84, "hole_masses_by_direction_mₑ": {"along a": 0.33, "along c": 3.6, "along b": 3.8}, "hole_density_of_states_mass_mₑ": 1.7, "effective_density_of_valence_states_at_300_K_per_cm3": 5.4e+19, "valence_top_at": "Γ", "distance_to_the_next_valence_band_eV": 0.0}, "structure": {"cell": {"a": 7.109, "b": 11.516, "c": 11.022}, "sites": [["La", "4c", 0.102, 0.25, 0.1664], ["La", "4c", 0.2103, 0.25, 0.5322], ["La", "8d", 0.159, 0.0521, 0.8846], ["N", "8d", 0.0555, 0.6214, 0.964], ["Se", "4c", 0.4222, 0.25, 0.7648], ["Se", "8d", 0.0627, 0.5806, 0.6356]], "relaxed_in": "r²SCAN+rVV10", "starting_structure": "a guess, made by putting other elements into another crystal's structure, and relaxing or resizing it with learned potentials"}, "ground_state": {"method": "r²SCAN+rVV10", "program": "dft", "energy_above_hull_meV_per_atom": 0, "magnetic_order": "none"}, "run_times": {"this_property": ["r²SCAN+rVV10 single point with band energies, 7 runs (36 atoms, 12 k-points): from 25 s (bands at 1 k-point) to 5.8 min (bands at 245 k-points) on 16 vCPUs (Intel Xeon), summing to 24 min.", "BoltzTraP2, band interpolation and Boltzmann transport (36 atoms, 8 bands, 595 irreducible k-points): 7 s on 4 vCPUs (AMD EPYC).", "Together these used 6.3 vCPU-hours."]}}